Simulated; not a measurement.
{"material": "I4/mmm Y₂BiO₂(001) on Fm-3m PbSe(100)", "family": "metals on semiconductors and insulators", "design": {"substrate": "PbSe", "film": "Y2BiO2", "fit": 1}, "method": "One abrupt interface between two stoichiometric slabs in vacuum, at 0 K, with the film strained to the substrate. Indices are on the axes of each space group's standard setting. Each crystal was relaxed beforehand in r²SCAN+rVV10 in VASP. The learned potential PET-MAD ranked its faces and endings, and with D3 chose the arrangement, and but for magnetic metals and some other magnets set the film's thinning and inner displacements and each slab's far face, which DFT holds as they are. r²SCAN+rVV10 in our DFT code (PAW, 480 eV, dipole correction) relaxed up to 6 Å on each side of the interface, and the same atoms of each slab alone, for up to three pairs of endings. The values are those of the pair with the highest work of separation less the cost of its two cuts, which is the potential's less what the bare slabs gain in DFT. Band edges are those of the unstrained bulk crystals in HSE06, plus any spin–orbit shift, lined up by the atoms' potentials in each slab's middle, and followed to the interface along any field there. The spin–orbit shifts of PbSe are HSE06's own, on that build. They're how far the whole zone's edges move, against the mean potential, when the coupling is turned on.", "check_against_measurements": {"summary": "The barriers were compared with published measurements on 249 pairs, whatever face was measured and with a pair's two barriers related by its measured gap, and were 0.45 eV off for electrons and 0.53 for holes (root mean square), with the largest misses on wide gaps. Their differences between two substrates under one metal beat predicting none, though for electrons only narrowly without the gaps of over 5 eV, but those between two metals on one substrate didn't: they were 0.44 eV off against 0.38, though 70% of those measured at 0.2 eV or more had the right sign. The works were compared with those of 62 pairs, mostly from liquid drops on ceramics or glass and then raised by 28% (the median by which the solid metals' calculated surface energies exceed their liquids' measured surface tensions), and were 0.76 J/m² too high on average, most of all on nitrides, SiC and diamond, and their differences were worse than predicting none (1.04 against 0.54 J/m²). The dipole is unchecked. Where two metals' barriers were calculated to differ by 0.65 eV or more, the measured difference was typically a third of that, so a ranking of metals is the calculation's, and may not hold in real contacts. The 25 electron barriers that were calculated at 0.6 eV or less, with 1.5 eV or more for holes, were 0.5 eV too low on average. About a fifth of the library was added after this comparison: most of its magnets, ordered alloys and semimetals, every crystal of over 24 atoms, and those with Pr, Nd or a noble gas. Eleven electron barriers with those metals, seven of them Cr's, were then 0.77 eV off, or 0.43 without Cr on BN, which was 2.2 eV too low. Three more were stopped unfinished.", "properties": {"electron barrier": {"bar": "missed, with an error in a change of substrate of 0.63 eV, against a bar of 0.40 and 1.31 for predicting no change", "least_change_taken_as_resolved": "0.65 eV"}, "hole barrier": {"bar": "missed, with an error in a change of substrate of 0.80 eV, against a bar of 0.40 and 1.71 for predicting no change", "least_change_taken_as_resolved": "0.8 eV"}}, "failed": {"a barrier's change between two metals on one substrate": "an error of 0.44 eV, against a bar of 0.40 and 0.38 for predicting no change", "work of separation": "an error in a change of 1.04 J/m², against a bar of 0.45 and 0.54 for predicting no change"}}, "known_limit": "Against measurements of liquid metals on crystals with a gap, this method's works of separation did worse than predicting no change. They are those of ideal, clean faces, and can be many times the measured ones, above all on diamond, SiC and nitrides. Our DFT code often warns that a k-mesh, which is shifted off Γ, lacks the crystal's symmetry. For 107 bulk crystals with that warning, the HSE06 gaps were within 0.1 eV of VASP's. Its effect on the slabs is untested.", "warnings": ["Nothing tests how far the two crystals would react in time, or whether this interface could be grown. Other faces, endings or oxygen contents can give very different values."], "caution": "Some of these results are doubtful; see the notes after them.", "substrate": {"formula": "PbSe", "space_group": "Fm-3m", "lattice_lengths_A": [6.145, 6.145, 6.145], "face": "(100)", "cells_in_the_ending": 1, "outer_planes_before_relaxing": "PbSe, PbSe at 3.1 Å", "on_the_relaxed_bare_face": "each element's outermost atom lies at a depth of 0.0 Å for Se and 0.0 Å for Pb", "hse06_gap_eV": 0.15, "r2scan_rvv10_gap_without_spin_orbit_coupling_eV": 0.57, "spin_orbit_coupling_included": true, "bare_ionisation_energy_eV": 4.46, "bare_electron_affinity_eV": 4.3}, "film": {"formula": "Y2BiO2", "space_group": "I4/mmm", "lattice_lengths_A": [3.855, 3.855, 13.401], "face": "(001)", "cells_in_the_ending": 1, "outer_planes_before_relaxing": "Y, O₂ at 1.1 Å, Y at 2.2 Å", "on_the_relaxed_bare_face": "each element's outermost atom lies at a depth of 0.0 Å for Y, 1.0 Å for O and 4.2 Å for Bi", "note": "The lattice lengths are the unstrained crystal's, and the bare levels the strained film's.", "bare_work_function_eV": null}, "fit": "5 cells of Y₂BiO₂(001) on 4 of PbSe(100), with [120] along [011], in 75.5 Å² and 114 atoms; the film is strained by +0.8% and +0.8% in the plane and −0.4% along its normal", "values": {"electron_barrier_eV": null, "hole_barrier_eV": null, "work_of_separation_J_per_m2": 1.76, "shortest_distance_across_A": 2.79, "interface_dipole_eV": null}, "standard_errors": {"electron_barrier_eV": null, "hole_barrier_eV": null, "interface_dipole_eV": null}, "definitions": {"electron_barrier_eV": "The substrate's conduction edge less the Fermi level.", "hole_barrier_eV": "The Fermi level less the substrate's valence edge.", "work_of_separation_J_per_m2": "The energy to part the interface into two relaxed slabs, with the film still strained.", "shortest_distance_across_A": "The shortest distance between an atom of the substrate and one of the film.", "interface_dipole_eV": "How far joining raises the film's levels against the substrate's, from where a common vacuum level puts them.", "standard_errors": "Rough allowances for tied endings, a field in a slab, charge in r²SCAN's bands or a semimetal's gap on the k-mesh. They aren't statistical, and leave out the method's own error."}, "search": ["the learned potential PET-MAD, with D3's dispersion, relaxed 32 placings of 2 pairs of endings, and has a work of separation of 1.85 J/m² for this one", "PbSe ends, before relaxing and in one cell of its face, in PbSe, PbSe at 3.1 Å", "Y₂BiO₂ ends, before relaxing and in one cell of its face, in Y, O₂ at 1.1 Å, Y at 2.2 Å"], "other_endings": null, "bonding": "shortest distance across 2.79 Å (Y–Se, the film's atom first); contacts within 1.17 times their covalent radii and 0.7 Å of both atoms' shortest: Y–Se 11.9 per nm² at 2.79–3.25 Å, Y–Pb 2.6 per nm² at 3.42–3.52 Å", "structure": {"cell_A": [[8.69, 0.0, 0.0], [0.0, 8.69, 0.0], [0.0, 0.0, 50.4]], "symbols": "Pb Se Pb Se Pb Se Pb Se Pb Se Pb Se Pb Se Pb Se Pb Se Pb Se Pb Se Pb Se Pb Se Pb Se Pb Se Pb Se Pb Se Pb Se Pb Se Pb Se Pb Se Pb Se Pb Se Pb Se Pb Se Pb Se Pb Se Pb Se Pb Se Pb Se Pb Se Pb Se Bi Y O O Y Bi Y O O Y Bi Y O O Y Bi Y O O Y Bi Y O O Y Bi Y O O Y Bi Y O O Y Bi Y O O Y Bi Y O O Y Bi Y O O Y", "substrate_atoms": 64, "positions_from_the_learned_potential_A": [[2.17, 2.17, 7.17], [8.69, 8.68, 7.15], [8.69, 8.69, 10.05], [2.17, 2.17, 10.05], [2.17, 2.17, 13.25], [0.0, 0.0, 13.25], [0.0, 0.0, 16.33], [2.17, 2.17, 16.33], [2.17, 2.17, 19.4], [0.0, 0.0, 19.4], [0.0, 0.0, 22.47], [2.17, 2.17, 22.47], [2.29, 2.19, 25.51], [8.69, 8.65, 25.58], [8.52, 2.11, 27.87], [0.53, 4.58, 29.33], [2.17, 6.52, 7.17], [8.69, 4.34, 7.15], [8.69, 4.34, 10.05], [2.17, 6.51, 10.05], [2.17, 6.52, 13.25], [0.0, 4.35, 13.25], [0.0, 4.35, 16.33], [2.17, 6.52, 16.33], [2.17, 6.52, 19.4], [0.0, 4.35, 19.4], [0.0, 4.35, 22.47], [2.17, 6.52, 22.47], [2.25, 6.61, 25.84], [8.65, 4.3, 25.47], [7.06, 6.5, 29.18], [0.7, 0.22, 29.87], [6.51, 2.17, 7.17], [4.34, 8.68, 7.15], [4.34, 8.69, 10.05], [6.51, 2.17, 10.05], [6.52, 2.17, 13.25], [4.35, 0.0, 13.25], [4.35, 0.0, 16.33], [6.52, 2.17, 16.33], [6.52, 2.17, 19.4], [4.35, 0.0, 19.4], [4.35, 0.0, 22.47], [6.52, 2.17, 22.47], [6.51, 2.28, 25.24], [4.34, 8.66, 25.62], [4.97, 2.09, 28.14], [5.0, 4.47, 29.83], [6.51, 6.52, 7.17], [4.34, 4.34, 7.15], [4.34, 4.34, 10.05], [6.51, 6.51, 10.05], [6.52, 6.52, 13.25], [4.35, 4.35, 13.25], [4.35, 4.35, 16.33], [6.52, 6.52, 16.33], [6.52, 6.52, 19.4], [4.35, 4.35, 19.4], [4.35, 4.35, 22.47], [6.52, 6.52, 22.47], [6.63, 6.52, 25.86], [4.35, 4.31, 25.56], [2.54, 6.66, 29.16], [5.02, 0.25, 30.36], [6.84, 5.4, 43.25], [7.7, 7.99, 40.79], [8.57, 6.26, 39.69], [5.97, 7.13, 39.69], [6.83, 5.39, 38.61], [7.71, 8.0, 36.41], [6.84, 5.39, 34.24], [5.98, 7.12, 33.15], [8.58, 6.28, 33.08], [7.69, 8.05, 32.08], [8.58, 1.92, 43.25], [0.75, 4.52, 40.79], [1.62, 2.78, 39.69], [7.7, 3.65, 39.69], [8.57, 1.91, 38.61], [0.75, 4.52, 36.41], [8.59, 1.94, 34.22], [7.69, 3.66, 33.01], [1.63, 2.77, 32.99], [0.76, 4.56, 32.08], [3.36, 3.66, 43.25], [4.23, 6.26, 40.79], [5.1, 4.52, 39.69], [2.49, 5.39, 39.69], [3.36, 3.65, 38.61], [4.23, 6.26, 36.41], [3.34, 3.66, 34.24], [2.51, 5.4, 33.07], [5.1, 4.52, 33.17], [4.28, 6.27, 32.07], [5.1, 0.18, 43.25], [5.97, 2.78, 40.79], [6.84, 1.04, 39.69], [4.23, 1.91, 39.69], [5.09, 0.17, 38.61], [5.97, 2.78, 36.41], [5.11, 0.18, 34.26], [4.21, 1.93, 33.15], [6.85, 1.08, 33.13], [5.89, 2.77, 32.07], [1.62, 7.14, 43.25], [2.49, 1.04, 40.79], [3.36, 7.99, 39.69], [0.75, 0.17, 39.69], [1.62, 7.13, 38.61], [2.49, 1.05, 36.41], [1.62, 7.13, 34.27], [0.77, 0.18, 33.18], [3.36, 7.98, 33.16], [2.51, 0.96, 32.06]], "relaxed_positions_A": [[2.17, 2.17, 7.17], [8.69, 8.68, 7.15], [8.69, 8.69, 10.05], [2.17, 2.17, 10.05], [2.17, 2.17, 13.25], [0.0, 0.0, 13.25], [0.0, 0.0, 16.33], [2.17, 2.17, 16.33], [2.17, 2.17, 19.4], [0.0, 0.0, 19.4], [0.0, 0.0, 22.47], [2.17, 2.17, 22.47], [2.25, 2.19, 25.42], [8.7, 8.66, 25.6], [8.4, 2.06, 27.88], [0.45, 4.54, 29.29], [2.17, 6.52, 7.17], [8.69, 4.34, 7.15], [8.69, 4.34, 10.05], [2.17, 6.51, 10.05], [2.17, 6.52, 13.25], [0.0, 4.35, 13.25], [0.0, 4.35, 16.33], [2.17, 6.52, 16.33], [2.17, 6.52, 19.4], [0.0, 4.35, 19.4], [0.0, 4.35, 22.47], [2.17, 6.52, 22.47], [2.21, 6.57, 25.84], [8.66, 4.32, 25.48], [6.98, 6.39, 29.06], [0.7, 0.2, 29.81], [6.51, 2.17, 7.17], [4.34, 8.68, 7.15], [4.34, 8.69, 10.05], [6.51, 2.17, 10.05], [6.52, 2.17, 13.25], [4.35, 0.0, 13.25], [4.35, 0.0, 16.33], [6.52, 2.17, 16.33], [6.52, 2.17, 19.4], [4.35, 0.0, 19.4], [4.35, 0.0, 22.47], [6.52, 2.17, 22.47], [6.48, 2.28, 25.24], [4.35, 8.68, 25.59], [4.89, 2.02, 28.14], [4.96, 4.43, 29.82], [6.51, 6.52, 7.17], [4.34, 4.34, 7.15], [4.34, 4.34, 10.05], [6.51, 6.51, 10.05], [6.52, 6.52, 13.25], [4.35, 4.35, 13.25], [4.35, 4.35, 16.33], [6.52, 6.52, 16.33], [6.52, 6.52, 19.4], [4.35, 4.35, 19.4], [4.35, 4.35, 22.47], [6.52, 6.52, 22.47], [6.6, 6.51, 25.66], [4.36, 4.31, 25.55], [2.49, 6.61, 29.17], [5.08, 0.25, 30.38], [6.86, 5.42, 43.28], [7.73, 8.01, 40.82], [8.6, 6.28, 39.71], [5.99, 7.15, 39.71], [6.86, 5.41, 38.63], [7.73, 8.02, 36.44], [6.87, 5.4, 34.22], [6.0, 7.14, 33.14], [8.6, 6.31, 33.07], [7.71, 8.07, 32.07], [8.6, 1.94, 43.28], [0.77, 4.54, 40.82], [1.64, 2.8, 39.71], [7.73, 3.67, 39.71], [8.59, 1.93, 38.63], [0.78, 4.54, 36.44], [8.62, 1.97, 34.19], [7.72, 3.68, 33.01], [1.66, 2.79, 32.97], [0.79, 4.59, 32.06], [3.38, 3.68, 43.28], [4.25, 6.27, 40.82], [5.12, 4.54, 39.71], [2.51, 5.41, 39.71], [3.38, 3.67, 38.63], [4.25, 6.28, 36.44], [3.36, 3.66, 34.23], [2.54, 5.41, 33.11], [5.12, 4.53, 33.17], [4.28, 6.28, 32.07], [5.12, 0.2, 43.28], [5.99, 2.8, 40.82], [6.86, 1.06, 39.71], [4.25, 1.93, 39.71], [5.12, 0.19, 38.63], [5.99, 2.8, 36.44], [5.12, 0.2, 34.24], [4.23, 1.94, 33.14], [6.88, 1.09, 33.14], [5.92, 2.79, 32.06], [1.65, 7.16, 43.28], [2.51, 1.06, 40.82], [3.38, 8.01, 39.71], [0.77, 0.19, 39.71], [1.64, 7.15, 38.63], [2.52, 1.07, 36.44], [1.64, 7.15, 34.26], [0.79, 0.2, 33.15], [3.37, 8.0, 33.16], [2.53, 0.97, 32.03]], "largest_force_eV_per_A": 0.033}, "notes_on_the_results": {"warnings": ["Spin–orbit coupling may close or invert PbSe's gap, so its edges may be out by a few tenths of an eV.", "The joined cell has rearranged, moving an atom of Se in PbSe by 3.3 Å, and another search could end elsewhere.", "The comparison with measurements had no search of the whole zone, and took every spin–orbit shift from r²SCAN, so it doesn't test how the edges of PbSe are found here."], "why_null": "Values of bare_work_function_eV, interface_dipole_eV, other_endings, electron_barrier_eV and hole_barrier_eV that aren't known to be sound are left out."}, "run_times": ["structure search with the learned potential PET-MAD and D3 (114 atoms): 132 s on 16 vCPUs (Intel Xeon).", "r²SCAN+rVV10 potentials and edges of a bulk crystal in our DFT code (2 atoms): 4 s on 16 vCPUs (AMD EPYC).", "HSE06 band edges of a bulk crystal in our DFT code (2 atoms): 6 s on 16 vCPUs (AMD EPYC).", "r²SCAN+rVV10 relaxation of a slab in our DFT code, 5 runs (50 to 114 atoms): 58 to 432 s each on 16 vCPUs (Intel Xeon).", "r²SCAN+rVV10 single point of a slab in our DFT code, 5 runs (50 to 114 atoms): 47 to 341 s each on 16 vCPUs (AMD EPYC, Intel Xeon).", "HSE06 band edges of PbSe, at listed points and over the zone, in our DFT code (2 atoms): 9 s on 16 vCPUs (Intel Xeon).", "HSE06 band edges of PbSe over the zone, without and with spin–orbit coupling, each started from r²SCAN, in our DFT code (2 atoms): 41 s on 16 vCPUs (Intel Xeon)."]}